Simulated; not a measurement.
{"property": "binding of a point defect to a dislocation", "host": "Nb", "host_structure": "bcc", "dislocation": "1/2⟨111⟩ edge dislocation", "burgers_vector": "1/2⟨111⟩, 2.83 Å long", "line": "⟨112⟩", "glide_plane": "{110}", "defect": "Nb vacancy", "series": ["Substitutes for Nb, and its vacancy, at the 1/2⟨111⟩ edge dislocation in Nb, by defect", "Nb vacancy at the dislocations of Nb, by dislocation", "A vacancy at the 1/2⟨111⟩ edge dislocation in bcc elements, by host"], "definition": "The defect's energy in the perfect crystal less that at its best place found at the core, each over the same cell without it, so that a positive value means attraction. The defect is defined by the atoms added and removed, and may take any shape.", "cell": "A periodic cell of 414 atoms, 8.0 Å long along the line, has two straight dislocations of opposite sign. Each lies 20 Å from the nearest other, and the cell was strained to cancel its mean normal stresses across the line, which leaves shear stresses of up to 0.2 GPa. One dislocation takes the defect.", "method": "Plane-wave PAW DFT in our DFT code, at 0 K, with no vibrations or spin–orbit coupling. Every run has a cutoff of 330 eV (the middle of its fade, and below the program's default for many elements) and Gaussian smearing of 0.25 eV. PBEsol relaxed the structures, at its own lattice. The values in r²SCAN and RPBE are single points on those, scaled to each one's own volume. Each supercell's energy follows our DFT code's search for lower electronic states, magnetic ones included. The reference is a perfect supercell of 216 atoms with the same length along the line. Forces are under 0.02 eV/Å, with the atoms over 11 Å across the line from the defect held, on a 1×1×2 k-mesh that is shifted by a quarter step. Half-shifted meshes of 2×2×8 and 3×3×8 in the two cells, run from the same moments with no new search, change PBEsol's binding by +0.06 eV, which is added to each method's value. They also decide between places within 0.08 eV.", "search": "At the core the learned potential PET-MAD made 47 relaxations, from unlike sites and from random leaps. DFT relaxed 4 structures: the lowest of those and some sites picked for their strain or bonding. The perfect crystal was searched likewise, with 1 in DFT.", "known_errors": "This kind of calculation narrowly missed its check against measurements. r²SCAN gave 9 of 13 bindings within a factor of 1.5 (median error 18%), while H in Al, N in Fe, O in Ta and Ag in Al were 36 to 70% too weak. Differences between like cases had 13 of 16 signs right, but a median error of 53%, where 50% was allowed. That covers only the hosts Al, Fe, Ni, Cu, Ag, Ta and W. In a test with embedded-atom potentials, this cell bound a vacancy 8% more strongly in W and 2% more strongly in Fe than a cell over twice as wide. In 5 DFT repeats, a line at least half as long again changed the binding by 0.015 eV (3%) on average. In 11 random cases, a search twice as wide and from another seed changed none by over 0.03 eV (3%). On nine bindings in Al, Cu, Mo and W, eight of them in smaller cells, r²SCAN in VASP differed by 0.012 eV (2%) on average, and by at most 0.035 eV (9%). On 27 in Al, Nb and Ta it differed by 0.029 eV (4%) on average, and most for Fe, whose moments differed too: by 0.12 eV (14%) in Ta, and by 0.23 eV in Nb, where our DFT code found no binding. In 58 tests of r²SCAN, PBEsol and RPBE on small cells, these settings gave forces within 0.5% of those at 600 eV with the default cores.", "binding_energy_eV": {"PBEsol": 1.74, "r²SCAN": 1.75, "RPBE": 1.62}, "agreement": "All find attraction. They span 0.13 eV, or 8% of their mean size.", "second_code": {"about": "r²SCAN single points on the same structures and k-points, in VASP at 520 eV with its own PAW files and from the same starting moments, without the finer meshes' correction.", "binding_eV": {"VASP": 1.8, "our DFT code": 1.69}}, "by_place": {"about": "PBEsol's binding at each unlike place that it relaxed, on the relaxations' mesh, plus the finer meshes' change of the best place's binding. So the other rows can be 0.1 eV off.", "columns": ["x from the core's middle (Å)", "y", "the clean site's volume (% over the crystal's)", "nearest atoms", "binding (eV)"], "rows": [[-0.1, -0.7, -3.1, "9 Nb at 1.89–3.17 Å from the defect's middle", 1.74], [1.5, -0.6, -3.5, "9 Nb at 1.56–3.16 Å from the defect's middle", 1.71], [-1.7, -0.6, -3.3, "9 Nb at 1.49–3.15 Å from the defect's middle", 1.7], [13.4, 0.0, 0.1, "14 Nb at 2.70–3.34 Å from the defect's middle", -0.03, "between the dislocations"]]}, "structures_in_PBEsol": {"about": "Of the main states. Atoms are given in Å from the middle of the defect, with z along the line, and at the core y normal to {110}. The crystal's nearest neighbours are 2.83 Å apart.", "clean_core": {"atoms_unlike_the_crystal's_by_common_neighbour_analysis_in_8.02_ang_of_line": {"other": 13}}, "at_the_core": {"ang_from_the_core's_middle": 0.7, "side": "the extra half-plane's (compressed)", "clean_site's_Voronoi_volume_percent_over_the_crystal's": -3.1, "nearest_atoms": "9 Nb at 1.89–3.17 Å from the defect's middle", "ang_off_its_site": 0.0, "host_atoms_that_moved_over_0.3_bonds": 0, "moment_added_to_the_cell_muB": 0.0, "atoms": ["Nb 1.88 0.18 -0.02", "Nb -1.92 0.20 0.04", "Nb -0.82 -0.04 -2.62", "Nb 0.81 -0.04 2.63", "Nb -0.51 2.39 -1.31", "Nb 0.46 2.39 1.34", "Nb 0.82 -2.32 -1.31", "Nb -0.84 -2.31 1.33", "Nb 1.69 0.06 -2.68", "Nb -1.70 0.09 2.70", "Nb -1.83 -2.38 -1.32", "Nb 1.80 -2.39 1.34", "Nb 2.64 2.54 -1.28", "Nb -2.68 2.57 1.31"]}, "in_the_perfect_crystal": {"nearest_atoms": "14 Nb at 2.70–3.32 Å from the defect's middle", "ang_off_its_site": 0.0, "host_atoms_that_moved_over_0.3_bonds": 0, "moment_added_to_the_cell_muB": 0.0, "atoms": ["Nb 0.90 -2.21 -1.28", "Nb -0.90 2.21 1.28", "Nb -0.90 -2.21 1.28", "Nb 0.90 2.21 -1.28", "Nb 2.71 0.00 0.01", "Nb -2.71 0.00 -0.01", "Nb 0.90 0.00 2.60", "Nb -0.90 0.00 -2.60", "Nb 1.91 0.00 -2.70", "Nb -1.91 0.00 2.70", "Nb -1.91 -2.33 -1.37", "Nb 1.91 2.34 1.37", "Nb -1.92 2.34 -1.37", "Nb 1.91 -2.34 1.37"]}}, "run_times": ["PBEsol relaxation of the host alone in the dipole's cell, with a search for lower electronic states, in our DFT code (414 atoms): 116 s on one H200.", "a search of a defect's sites and shapes, with the learned potential PET-MAD, 2 runs (216 to 414 atoms): 133 to 270 s each on 16 vCPUs (AMD EPYC).", "PBEsol relaxation of the defect in the dipole's cell, with a search for lower electronic states, in our DFT code, 4 runs (413 atoms): 83 to 85 s each on one H100.", "PBEsol single point of the host alone in the dipole's cell, on a finer mesh, in our DFT code (414 atoms): 38 s on one H200.", "PBEsol single point of the defect in the dipole's cell, on a finer mesh, in our DFT code, 3 runs (413 atoms): 33 s each on one H100.", "r²SCAN single point of the defect in the dipole's cell, with a search for lower electronic states, in our DFT code (413 atoms): 125 s on one H100.", "r²SCAN single point of the host alone in the dipole's cell, with a search for lower electronic states, in our DFT code (414 atoms): 129 s on one H200.", "RPBE single point of the defect in the dipole's cell, with a search for lower electronic states, in our DFT code (413 atoms): 71 s on one H100.", "RPBE single point of the host alone in the dipole's cell, with a search for lower electronic states, in our DFT code (414 atoms): 71 s on one H200.", "PBEsol relaxation of the host alone in the perfect supercell, with a search for lower electronic states, in our DFT code (216 atoms): 700 s on 16 vCPUs (AMD EPYC).", "PBEsol relaxation of the defect in the perfect supercell, with a search for lower electronic states, in our DFT code (215 atoms): 27 s on one H100.", "PBEsol single point of the host alone in the perfect supercell, on a finer mesh, in our DFT code (216 atoms): 21 s on one H100.", "PBEsol single point of the defect in the perfect supercell, on a finer mesh, in our DFT code (215 atoms): 23 s on one H100.", "r²SCAN single point of the defect in the perfect supercell, with a search for lower electronic states, in our DFT code (215 atoms): 41 s on one H100.", "r²SCAN single point of the host alone in the perfect supercell, with a search for lower electronic states, in our DFT code (216 atoms): 1,502 s on 16 vCPUs (AMD EPYC).", "RPBE single point of the defect in the perfect supercell, with a search for lower electronic states, in our DFT code (215 atoms): 26 s on one H100.", "RPBE single point of the host alone in the perfect supercell, with a search for lower electronic states, in our DFT code (216 atoms): 779 s on 16 vCPUs (AMD EPYC)."]}